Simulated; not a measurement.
{"material": "F-43m AlAs(100) on P4₂/mnm MgF₂(100)", "family": "junctions of semiconductors and insulators", "design": {"substrate": "MgF2", "film": "AlAs", "fit": 1}, "method": "One abrupt interface between two stoichiometric slabs in vacuum, at 0 K, with the film strained to the substrate. Indices are on the axes of each space group's standard setting. Each crystal was relaxed beforehand in r²SCAN+rVV10 in VASP. The learned potential PET-MAD ranked its faces and endings, and with D3 chose the arrangement, and but for magnetic metals and some other magnets set the film's thinning and inner displacements and each slab's far face, which DFT holds as they are. r²SCAN+rVV10 in our DFT code (PAW, 480 eV, dipole correction) relaxed up to 6 Å on each side of the interface, and the same atoms of each slab alone, for up to three pairs of endings. The values are those of the pair with the highest work of separation less the cost of its two cuts, which is the potential's less what the bare slabs gain in DFT. Band edges are those of the unstrained bulk crystals in HSE06, plus any spin–orbit shift from r²SCAN in VASP, lined up by the atoms' potentials in each slab's middle, and followed to the interface along any field there.", "check_against_measurements": {"summary": "The valence offsets were compared with published measurements on 103 pairs, whatever face was measured, and the conduction offsets on 40, many of them derived from measured gaps. They were 0.91 and 0.93 eV off (root mean square). Half of the valence offsets were within 0.38 eV, but 19 missed by over 1 eV, and the worst by 3.9 eV. Sorted afterwards, those with a face that is said to be made neutral by a partly filled plane, or with a warning of a field, did no better than predicting no change, and those with a gap of over 6 eV were about 1.2 eV off. The work and the dipole are unchecked. About a fifth of the library was added after this comparison: most of its magnets, ordered alloys and semimetals, every crystal of over 24 atoms, and those with Pr, Nd or a noble gas.", "properties": {"valence offset": {"bar": "missed, with a mean error in a change of 0.92 eV, against a bar of 0.35 and 1.76 for predicting no change", "least_change_taken_as_resolved": "0.95 eV"}, "conduction offset": {"bar": "missed, with a mean error in a change of 0.70 eV, against a bar of 0.35 and 1.42 for predicting no change", "least_change_taken_as_resolved": "0.95 eV"}}}, "known_limit": "Our DFT code often warns that a k-mesh, which is shifted off Γ, lacks the crystal's symmetry. For 107 bulk crystals with that warning, the HSE06 gaps were within 0.1 eV of VASP's. Its effect on the slabs is untested.", "warnings": ["Nothing tests how far the two crystals would react in time, or whether this interface could be grown. Other faces, endings or oxygen contents can give very different values."], "caution": "Some of these results are doubtful; see the notes after them.", "substrate": {"formula": "MgF2", "space_group": "P4_2/mnm", "lattice_lengths_A": [4.586, 4.586, 3.027], "face": "(100)", "cells_in_the_ending": 1, "outer_planes_before_relaxing": "F, Mg at 0.9 Å, F at 1.8 Å, F at 2.3 Å", "on_the_relaxed_bare_face": "each element's outermost atom lies at a depth of 0.0 Å for F and 1.0 Å for Mg", "hse06_gap_eV": 9.63, "r2scan_rvv10_gap_without_spin_orbit_coupling_eV": 8.14, "spin_orbit_coupling_included": false, "bare_ionisation_energy_eV": 11.62, "bare_electron_affinity_eV": 1.99}, "film": {"formula": "AlAs", "space_group": "F-43m", "lattice_lengths_A": [5.667, 5.667, 5.667], "face": "(100)", "cells_in_the_ending": 2, "outer_planes_before_relaxing": "As, Al₂ at 1.4 Å, As₂ at 2.8 Å", "on_the_relaxed_bare_face": "each element's outermost atom lies at a depth of 0.0 Å for As and 1.8 Å for Al", "note": "The lattice lengths are the unstrained crystal's, and the bare levels the strained film's.", "hse06_gap_eV": 1.98, "r2scan_rvv10_gap_without_spin_orbit_coupling_eV": 1.76, "spin_orbit_coupling_included": true, "bare_ionisation_energy_eV": 6.66, "bare_electron_affinity_eV": 4.68}, "fit": "6 cells of AlAs(100) on 7 of MgF₂(100), with [010] along [01-1], in 97.2 Å² and 252 atoms; the film is strained by +4.6% and −3.5% in the plane and −0.3% along its normal", "values": {"valence_offset_eV": 6.18, "conduction_offset_eV": -1.47, "work_of_separation_J_per_m2": 1.07, "shortest_distance_across_A": 1.73, "interface_dipole_eV": 1.22, "alignment": "straddling (type I), with the lower conduction edge in AlAs and the higher valence edge in AlAs"}, "standard_errors": {"work_of_separation_J_per_m2": 0.2, "valence_offset_eV": 0.34, "conduction_offset_eV": 0.34, "interface_dipole_eV": 0.16, "shortest_distance_across_A": 0.01}, "definitions": {"valence_offset_eV": "The film's valence edge less the substrate's.", "conduction_offset_eV": "The film's conduction edge less the substrate's.", "work_of_separation_J_per_m2": "The energy to part the interface into two relaxed slabs, with the film still strained.", "shortest_distance_across_A": "The shortest distance between an atom of the substrate and one of the film.", "interface_dipole_eV": "How far joining raises the film's levels against the substrate's, from where a common vacuum level puts them.", "standard_errors": "Rough allowances for tied endings, a field in a slab, charge in r²SCAN's bands or a semimetal's gap on the k-mesh. They aren't statistical, and leave out the method's own error."}, "search": ["the learned potential PET-MAD, with D3's dispersion, relaxed 32 placings of 2 pairs of endings, and has a work of separation of 0.97 J/m² for this one", "MgF₂ ends, before relaxing and in one cell of its face, in F, Mg at 0.9 Å, F at 1.8 Å, F at 2.3 Å", "AlAs(100) is made neutral by a partly filled outer plane, and ends, before relaxing and in 2 cells of its face, in As, Al₂ at 1.4 Å, As₂ at 2.8 Å"], "other_endings": ["in the same DFT with AlAs ending in Al, As₂ at 1.4 Å, Al₂ at 2.8 Å, which ranks 0.11 J/m² behind: valence offset +6.86 eV, conduction offset −0.79 eV, dipole +0.91 eV and work of separation 0.66 J/m², with a bare ionisation energy of 5.67 eV for AlAs and Al–F nearest across (its joined cell's furthest atom, of F, moved 3.03 Å; less sure, for a rearranged joined cell, a rearranged bare slab and the start of a reaction or of mixing)", "another pair of endings ties with the first, in this ranking or in the potential's alone, so its values could have come first"], "bonding": "shortest distance across 1.73 Å (Al–F, the film's atom first); contacts within 1.17 times their covalent radii and 0.7 Å of both atoms' shortest: Al–F 6.2 per nm² at 1.73–2.07 Å, As–Mg 6.2 per nm² at 2.55–2.80 Å", "structure": {"cell_A": [[3.027, 4.586, 0.0], [-15.133, 9.173, 0.0], [0.0, 0.0, 51.84]], "symbols": "F Mg F F Mg F F Mg F F Mg F F Mg F F Mg F F Mg F F Mg F F Mg F F Mg F F Mg F F Mg F F Mg F F Mg F F Mg F F Mg F F Mg F F Mg F F Mg F F Mg F F Mg F F Mg F F Mg F F Mg F F Mg F F Mg F F Mg F F Mg F F Mg F F Mg F F Mg F F Mg F F Mg F F Mg F F Mg F F Mg F F Mg F F Mg F F Mg F F Mg F F Mg F F Mg F F Mg F F Mg F F Mg F F Mg F F Mg F F Mg F F Mg F F Mg F F Mg F F Mg F F Mg F F Mg F F Mg F F Mg F As Al Al As As Al Al As As Al Al As As Al Al As As Al Al As As Al Al As As Al Al As As Al Al As As Al Al As As Al Al As As Al Al As As Al Al As As Al Al As As Al Al As As Al Al As As Al Al As As Al Al As As Al Al As As Al Al As As Al Al As As Al Al As", "substrate_atoms": 168, "positions_from_the_learned_potential_A": [[-12.11, 10.81, 6.59], [-10.59, 11.41, 7.57], [-12.11, 12.48, 8.42], [-10.59, 10.13, 9.03], [-12.11, 9.18, 9.91], [-10.59, 12.83, 10.8], [-12.11, 10.55, 11.32], [-10.59, 11.47, 12.22], [-12.11, 12.37, 13.12], [-10.59, 10.08, 13.61], [-12.11, 9.17, 14.51], [-13.62, 8.27, 15.42], [-12.11, 10.56, 15.9], [-10.59, 11.47, 16.81], [-12.11, 12.37, 17.71], [-10.59, 10.08, 18.19], [-12.11, 9.17, 19.1], [-10.61, 12.83, 20.04], [-12.14, 10.54, 20.52], [-10.61, 11.38, 21.42], [-12.09, 12.27, 22.43], [-10.68, 9.86, 22.83], [-12.18, 9.0, 23.8], [-14.3, 9.45, 25.37], [-9.08, 10.81, 6.59], [-10.59, 6.82, 7.57], [-12.11, 7.89, 8.42], [-7.57, 10.13, 9.03], [-9.08, 9.18, 9.91], [-10.59, 8.25, 10.8], [-9.08, 10.55, 11.32], [-10.59, 6.88, 12.22], [-12.11, 7.78, 13.12], [-7.57, 10.08, 13.61], [-9.08, 9.17, 14.51], [-10.59, 8.27, 15.42], [-9.08, 10.56, 15.9], [-10.59, 6.88, 16.81], [-12.11, 7.78, 17.71], [-7.57, 10.08, 18.19], [-9.08, 9.17, 19.1], [-10.6, 8.27, 20.02], [-9.08, 10.52, 20.53], [-10.57, 6.88, 21.37], [-12.14, 7.72, 22.28], [-7.39, 10.04, 22.69], [-8.91, 9.28, 23.63], [-11.91, 10.04, 25.4], [-6.05, 6.22, 6.59], [-4.54, 6.82, 7.57], [-6.05, 7.89, 8.42], [-4.54, 5.54, 9.03], [-6.05, 4.59, 9.91], [-4.54, 8.25, 10.8], [-6.05, 5.96, 11.32], [-4.54, 6.88, 12.22], [-6.05, 7.78, 13.12], [-4.54, 5.49, 13.61], [-6.05, 4.59, 14.51], [-4.54, 8.27, 15.42], [-6.05, 5.97, 15.9], [-4.54, 6.88, 16.81], [-6.05, 7.78, 17.71], [-4.54, 5.49, 18.19], [-6.05, 4.59, 19.1], [-4.54, 8.26, 20.03], [-6.07, 5.94, 20.54], [-4.54, 6.84, 21.39], [-5.99, 7.75, 22.38], [-4.47, 5.31, 22.74], [-6.02, 4.54, 23.62], [-8.97, 6.06, 25.32], [-9.08, 6.22, 6.59], [-7.57, 6.82, 7.57], [-9.08, 7.89, 8.42], [-7.57, 5.54, 9.03], [-6.05, 9.18, 9.91], [-7.57, 8.25, 10.8], [-9.08, 5.96, 11.32], [-7.57, 6.88, 12.22], [-9.08, 7.78, 13.12], [-7.57, 5.49, 13.61], [-6.05, 9.17, 14.51], [-7.57, 8.27, 15.42], [-9.08, 5.97, 15.9], [-7.57, 6.88, 16.81], [-9.08, 7.78, 17.71], [-7.57, 5.49, 18.19], [-6.05, 9.17, 19.1], [-7.55, 8.29, 20.05], [-9.03, 6.01, 20.48], [-7.55, 6.91, 21.46], [-9.09, 7.78, 22.37], [-7.51, 5.52, 22.95], [-6.01, 9.18, 23.86], [-7.54, 8.35, 24.64], [-3.03, 6.22, 6.59], [-1.51, 6.82, 7.57], [-3.03, 7.89, 8.42], [-1.51, 5.54, 9.03], [-3.03, 4.59, 9.91], [-4.54, 3.66, 10.8], [-3.03, 5.96, 11.32], [-1.51, 6.88, 12.22], [-3.03, 7.78, 13.12], [-1.51, 5.49, 13.61], [-3.03, 4.59, 14.51], [-4.54, 3.68, 15.42], [-3.03, 5.97, 15.9], [-1.51, 6.88, 16.81], [-3.03, 7.78, 17.71], [-1.51, 5.49, 18.19], [-3.03, 4.59, 19.1], [-4.51, 3.71, 20.05], [-3.05, 6.02, 20.41], [-1.53, 6.86, 21.35], [-3.01, 7.72, 22.31], [-1.67, 5.31, 22.54], [-3.02, 4.61, 23.94], [-4.63, 3.95, 25.0], [-0.0, 1.64, 6.59], [-13.62, 11.41, 7.57], [-0.0, 3.31, 8.42], [-13.62, 10.13, 9.03], [-0.0, 0.0, 9.91], [1.51, 3.66, 10.8], [0.0, 1.37, 11.32], [-13.62, 11.47, 12.22], [0.0, 3.2, 13.12], [-13.62, 10.08, 13.61], [0.0, 0.0, 14.51], [1.51, 3.68, 15.42], [0.0, 1.39, 15.9], [-13.62, 11.47, 16.81], [0.0, 3.2, 17.71], [-13.62, 10.08, 18.19], [0.0, 0.0, 19.1], [1.52, 3.69, 20.07], [-0.0, 1.41, 20.51], [-13.63, 11.43, 21.46], [-0.01, 3.25, 22.33], [-13.66, 9.95, 22.89], [2.9, 4.57, 23.68], [-2.36, 3.32, 25.59], [-0.0, 6.22, 6.59], [-1.51, 2.24, 7.57], [-3.03, 3.31, 8.42], [-1.51, 0.95, 9.03], [-0.0, 4.59, 9.91], [-1.51, 3.66, 10.8], [0.0, 5.96, 11.32], [-1.51, 2.29, 12.22], [-3.03, 3.2, 13.12], [1.51, 5.49, 13.61], [0.0, 4.59, 14.51], [-1.51, 3.68, 15.42], [0.0, 5.97, 15.9], [-1.51, 2.29, 16.81], [-3.03, 3.2, 17.71], [1.51, 5.49, 18.19], [0.0, 4.59, 19.1], [-1.52, 3.74, 20.04], [0.02, 6.02, 20.5], [-1.51, 2.38, 21.38], [-3.07, 3.03, 22.58], [-1.46, 0.97, 22.69], [-0.05, 4.86, 23.51], [-1.44, 5.38, 24.91], [-11.63, 12.13, 45.25], [-11.25, 10.71, 43.45], [-12.0, 13.55, 43.45], [-13.14, 9.83, 42.12], [0.98, 4.49, 42.21], [-12.61, 7.92, 40.71], [1.47, 2.59, 40.71], [-11.62, 12.13, 39.34], [-0.53, 2.19, 39.34], [-1.03, 4.11, 37.9], [-0.02, 0.28, 37.9], [-13.14, 9.84, 36.51], [0.99, 4.49, 36.51], [-12.63, 7.93, 35.07], [1.49, 2.58, 35.07], [-11.62, 12.13, 33.69], [-0.53, 2.19, 33.69], [-1.03, 4.11, 32.24], [-0.02, 0.28, 32.24], [-13.13, 9.83, 30.88], [0.96, 4.48, 30.86], [-2.59, 1.78, 29.39], [1.44, 2.54, 29.43], [-11.61, 12.16, 28.18], [-0.59, 2.2, 28.06], [-1.0, 4.07, 26.39], [2.71, 4.75, 26.73], [1.12, 3.59, 25.37], [-6.59, 9.07, 45.25], [-6.21, 7.65, 43.45], [-6.96, 10.5, 43.45], [-8.1, 6.78, 42.12], [-9.11, 10.6, 42.21], [-7.56, 4.86, 40.71], [-8.62, 8.7, 40.71], [-6.58, 9.07, 39.34], [-10.62, 8.31, 39.34], [-11.12, 10.22, 37.9], [-10.11, 6.4, 37.9], [-8.09, 6.78, 36.51], [-9.1, 10.6, 36.51], [-7.59, 4.87, 35.07], [-8.6, 8.69, 35.07], [-6.58, 9.07, 33.69], [-10.62, 8.31, 33.69], [-11.12, 10.22, 32.24], [-10.11, 6.4, 32.24], [-8.09, 6.8, 30.9], [-9.09, 10.65, 30.89], [-12.54, 7.98, 29.4], [-8.61, 8.72, 29.5], [-6.64, 9.18, 28.11], [-10.47, 8.4, 28.0], [-10.8, 10.47, 26.66], [-10.21, 6.42, 26.51], [-9.1, 11.29, 25.21], [-1.54, 6.01, 45.25], [-1.17, 4.59, 43.45], [-1.91, 7.44, 43.45], [-3.05, 3.72, 42.12], [-4.06, 7.55, 42.21], [-2.52, 1.8, 40.71], [-3.58, 5.65, 40.71], [-1.54, 6.02, 39.34], [-5.57, 5.25, 39.34], [-6.08, 7.16, 37.9], [-5.07, 3.34, 37.9], [-3.05, 3.72, 36.51], [-4.06, 7.54, 36.51], [-2.55, 1.81, 35.07], [-3.55, 5.63, 35.07], [-1.54, 6.02, 33.69], [-5.57, 5.25, 33.69], [-6.08, 7.16, 32.24], [-5.07, 3.34, 32.24], [-3.06, 3.69, 30.86], [-4.06, 7.51, 30.85], [-7.62, 4.88, 29.48], [-3.53, 5.59, 29.4], [-1.56, 6.0, 27.91], [-5.62, 5.18, 28.07], [-5.78, 7.3, 26.95], [-2.43, 7.85, 26.53], [-4.34, 7.34, 25.13]], "relaxed_positions_A": [[-12.11, 10.81, 6.59], [-10.59, 11.41, 7.57], [-12.11, 12.48, 8.42], [-10.59, 10.13, 9.03], [-12.11, 9.18, 9.91], [-10.59, 12.83, 10.8], [-12.11, 10.55, 11.32], [-10.59, 11.47, 12.22], [-12.11, 12.37, 13.12], [-10.59, 10.08, 13.61], [-12.11, 9.17, 14.51], [-13.62, 8.27, 15.42], [-12.11, 10.56, 15.9], [-10.59, 11.47, 16.81], [-12.11, 12.37, 17.71], [-10.59, 10.08, 18.19], [-12.11, 9.17, 19.1], [-10.61, 12.82, 20.02], [-12.14, 10.54, 20.52], [-10.61, 11.38, 21.43], [-12.09, 12.27, 22.42], [-10.66, 9.86, 22.81], [-12.18, 9.03, 23.8], [-14.3, 9.45, 25.36], [-9.08, 10.81, 6.59], [-10.59, 6.82, 7.57], [-12.11, 7.89, 8.42], [-7.57, 10.13, 9.03], [-9.08, 9.18, 9.91], [-10.59, 8.25, 10.8], [-9.08, 10.55, 11.32], [-10.59, 6.88, 12.22], [-12.11, 7.78, 13.12], [-7.57, 10.08, 13.61], [-9.08, 9.17, 14.51], [-10.59, 8.27, 15.42], [-9.08, 10.56, 15.9], [-10.59, 6.88, 16.81], [-12.11, 7.78, 17.71], [-7.57, 10.08, 18.19], [-9.08, 9.17, 19.1], [-10.59, 8.27, 20.0], [-9.08, 10.52, 20.52], [-10.57, 6.89, 21.39], [-12.14, 7.75, 22.27], [-7.4, 10.04, 22.7], [-8.91, 9.25, 23.65], [-11.91, 10.06, 25.38], [-6.05, 6.22, 6.59], [-4.54, 6.82, 7.57], [-6.05, 7.89, 8.42], [-4.54, 5.54, 9.03], [-6.05, 4.59, 9.91], [-4.54, 8.25, 10.8], [-6.05, 5.96, 11.32], [-4.54, 6.88, 12.22], [-6.05, 7.78, 13.12], [-4.54, 5.49, 13.61], [-6.05, 4.59, 14.51], [-4.54, 8.27, 15.42], [-6.05, 5.97, 15.9], [-4.54, 6.88, 16.81], [-6.05, 7.78, 17.71], [-4.54, 5.49, 18.19], [-6.05, 4.59, 19.1], [-4.54, 8.26, 20.02], [-6.07, 5.95, 20.54], [-4.54, 6.85, 21.41], [-5.99, 7.78, 22.35], [-4.47, 5.32, 22.75], [-6.01, 4.55, 23.65], [-8.95, 6.05, 25.33], [-9.08, 6.22, 6.59], [-7.57, 6.82, 7.57], [-9.08, 7.89, 8.42], [-7.57, 5.54, 9.03], [-6.05, 9.18, 9.91], [-7.57, 8.25, 10.8], [-9.08, 5.96, 11.32], [-7.57, 6.88, 12.22], [-9.08, 7.78, 13.12], [-7.57, 5.49, 13.61], [-6.05, 9.17, 14.51], [-7.57, 8.27, 15.42], [-9.08, 5.97, 15.9], [-7.57, 6.88, 16.81], [-9.08, 7.78, 17.71], [-7.57, 5.49, 18.19], [-6.05, 9.17, 19.1], [-7.56, 8.28, 20.03], [-9.03, 6.01, 20.48], [-7.55, 6.9, 21.46], [-9.08, 7.78, 22.36], [-7.51, 5.52, 22.93], [-6.01, 9.19, 23.86], [-7.53, 8.32, 24.64], [-3.03, 6.22, 6.59], [-1.51, 6.82, 7.57], [-3.03, 7.89, 8.42], [-1.51, 5.54, 9.03], [-3.03, 4.59, 9.91], [-4.54, 3.66, 10.8], [-3.03, 5.96, 11.32], [-1.51, 6.88, 12.22], [-3.03, 7.78, 13.12], [-1.51, 5.49, 13.61], [-3.03, 4.59, 14.51], [-4.54, 3.68, 15.42], [-3.03, 5.97, 15.9], [-1.51, 6.88, 16.81], [-3.03, 7.78, 17.71], [-1.51, 5.49, 18.19], [-3.03, 4.59, 19.1], [-4.52, 3.7, 20.03], [-3.05, 6.02, 20.41], [-1.52, 6.86, 21.36], [-3.0, 7.75, 22.29], [-1.66, 5.28, 22.52], [-2.99, 4.61, 23.93], [-4.62, 3.96, 25.01], [-0.0, 1.64, 6.59], [-13.62, 11.41, 7.57], [-0.0, 3.31, 8.42], [-13.62, 10.13, 9.03], [-0.0, 0.0, 9.91], [1.51, 3.66, 10.8], [0.0, 1.37, 11.32], [-13.62, 11.47, 12.22], [0.0, 3.2, 13.12], [-13.62, 10.08, 13.61], [0.0, 0.0, 14.51], [1.51, 3.68, 15.42], [0.0, 1.39, 15.9], [-13.62, 11.47, 16.81], [0.0, 3.2, 17.71], [-13.62, 10.08, 18.19], [0.0, 0.0, 19.1], [1.52, 3.68, 20.05], [-0.0, 1.42, 20.49], [-13.63, 11.43, 21.47], [-0.0, 3.27, 22.31], [-13.66, 9.95, 22.87], [2.9, 4.57, 23.71], [-2.24, 3.32, 25.35], [-0.0, 6.22, 6.59], [-1.51, 2.24, 7.57], [-3.03, 3.31, 8.42], [-1.51, 0.95, 9.03], [-0.0, 4.59, 9.91], [-1.51, 3.66, 10.8], [0.0, 5.96, 11.32], [-1.51, 2.29, 12.22], [-3.03, 3.2, 13.12], [1.51, 5.49, 13.61], [0.0, 4.59, 14.51], [-1.51, 3.68, 15.42], [0.0, 5.97, 15.9], [-1.51, 2.29, 16.81], [-3.03, 3.2, 17.71], [1.51, 5.49, 18.19], [0.0, 4.59, 19.1], [-1.52, 3.73, 20.02], [0.03, 6.02, 20.48], [-1.51, 2.39, 21.39], [-3.09, 3.02, 22.56], [-1.45, 0.98, 22.71], [-0.04, 4.89, 23.54], [-1.4, 5.48, 24.89], [-11.66, 12.13, 45.26], [-11.28, 10.71, 43.46], [-12.03, 13.56, 43.46], [-13.17, 9.84, 42.13], [0.95, 4.49, 42.22], [-12.64, 7.92, 40.72], [1.44, 2.59, 40.72], [-11.65, 12.13, 39.35], [-0.55, 2.2, 39.35], [-1.06, 4.11, 37.9], [-0.05, 0.29, 37.9], [-13.17, 9.84, 36.52], [0.96, 4.49, 36.52], [-12.66, 7.93, 35.08], [1.46, 2.58, 35.08], [-11.65, 12.13, 33.7], [-0.55, 2.2, 33.7], [-1.06, 4.11, 32.25], [-0.05, 0.29, 32.25], [-13.16, 9.84, 30.88], [0.94, 4.48, 30.87], [-2.61, 1.79, 29.39], [1.41, 2.55, 29.42], [-11.63, 12.15, 28.18], [-0.63, 2.21, 28.02], [-0.98, 4.08, 26.35], [2.71, 4.74, 26.71], [1.13, 3.56, 25.37], [-6.61, 9.08, 45.26], [-6.24, 7.66, 43.46], [-6.98, 10.5, 43.46], [-8.12, 6.78, 42.13], [-9.13, 10.61, 42.22], [-7.59, 4.86, 40.72], [-8.65, 8.71, 40.72], [-6.61, 9.08, 39.35], [-10.64, 8.31, 39.35], [-11.15, 10.22, 37.9], [-10.14, 6.4, 37.9], [-8.12, 6.78, 36.52], [-9.13, 10.61, 36.52], [-7.62, 4.87, 35.08], [-8.63, 8.69, 35.08], [-6.61, 9.08, 33.7], [-10.64, 8.31, 33.7], [-11.15, 10.22, 32.25], [-10.14, 6.4, 32.25], [-8.12, 6.79, 30.9], [-9.11, 10.66, 30.89], [-12.57, 7.98, 29.41], [-8.64, 8.72, 29.51], [-6.67, 9.17, 28.1], [-10.5, 8.39, 28.0], [-10.81, 10.46, 26.66], [-10.2, 6.41, 26.52], [-9.11, 11.28, 25.22], [-1.57, 6.02, 45.26], [-1.19, 4.6, 43.46], [-1.94, 7.44, 43.46], [-3.08, 3.72, 42.13], [-4.09, 7.55, 42.22], [-2.55, 1.8, 40.72], [-3.61, 5.65, 40.72], [-1.56, 6.02, 39.35], [-5.6, 5.25, 39.35], [-6.1, 7.17, 37.9], [-5.09, 3.34, 37.9], [-3.08, 3.73, 36.52], [-4.09, 7.55, 36.52], [-2.57, 1.82, 35.08], [-3.58, 5.64, 35.08], [-1.56, 6.02, 33.7], [-5.6, 5.25, 33.7], [-6.1, 7.17, 32.25], [-5.09, 3.34, 32.25], [-3.09, 3.71, 30.85], [-4.09, 7.51, 30.85], [-7.64, 4.88, 29.48], [-3.55, 5.6, 29.38], [-1.58, 5.99, 27.9], [-5.65, 5.18, 28.05], [-5.85, 7.29, 26.89], [-2.42, 7.84, 26.51], [-4.34, 7.33, 25.12]], "largest_force_eV_per_A": 0.072}, "notes_on_the_results": {"warnings": ["Alone, the slab of AlAs has states deep in its gap, as a face that isn't fully reconstructed does. Its bare levels, the dipole and the work may therefore be far from a real surface's, and so may the line-up where the crystals hardly bond.", "The joined cell has rearranged, moving an atom of F in MgF₂ by 4.4 Å, and another search could end elsewhere.", "The crystals have begun to react or mix, and the values include that. These atoms have lost at least half of their shortest bonds to their own crystal, and are bonded to the other: 4 F of MgF₂ (from Mg to Al)."]}, "run_times": ["structure search with the learned potential PET-MAD and D3 (252 atoms): 621 s on 16 vCPUs (AMD EPYC).", "r²SCAN+rVV10 potentials and edges of a bulk crystal in our DFT code, 2 runs (2 to 6 atoms): 3 to 4 s each on 16 vCPUs (AMD EPYC).", "HSE06 band edges of a bulk crystal in our DFT code, 2 runs (2 to 6 atoms): 5 to 6 s each on 16 vCPUs (AMD EPYC, Intel Xeon).", "r²SCAN+rVV10 relaxation of a slab in our DFT code, 5 runs (84 to 252 atoms): 119 to 2,027 s each on 16 vCPUs (AMD EPYC).", "r²SCAN+rVV10 single point of a slab in our DFT code, 5 runs (84 to 252 atoms): 52 to 395 s each on 16 vCPUs (AMD EPYC)."]}